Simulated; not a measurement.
{"formula": "K2RaCl4", "space_group": "Cmcm", "property": "Bader charges", "method": {"name": "r²SCAN+rVV10, with Bader's analysis of the density", "program": "our DFT code", "known_error": "In our tests on over 100 crystals, our DFT code's and VASP's mean charges of an element differed by 0.01 e in the median, and by about 0.3 e at most, in perchlorates, where our DFT code's match a calculation with all the electrons."}, "notes": ["A Bader charge is not an oxidation state: in a salt it's usually smaller, and in an alloy it also counts how the atoms share the space.", "Our own script averages the atoms' charges, and gives any maximum of the density on a bond between two like atoms of a non-metal or metalloid to those atoms.", "The values leave out spin–orbit coupling.", "The remaining notes are on the crystal's structure and ground state.", "Nearly all the compounds of Ra from which the hull is built are copies of like elements' compounds, so a missing competing phase is likelier than usual.", "The gap of a halide in r²SCAN+rVV10 is typically 25 to 35% too narrow, by our tests."], "structure": {"cell": {"a": 4.422, "b": 14.378, "c": 14.427}, "sites": [["K", "8f", 0, 0.3679, 0.065], ["Ra", "4c", 0, 0.1159, 0.25], ["Cl", "4a", 0, 0, 0], ["Cl", "4c", 0, 0.4631, 0.25], ["Cl", "8f", 0, 0.2793, 0.6252]], "relaxed_in": "r²SCAN+rVV10", "starting_structure": "a guess, made by putting other elements into another crystal's structure, with its cell estimated from like compounds, by learned potentials and a fit to DFT's volumes"}, "values": {"mean_charges_e": {"K": 0.85, "Ra": 1.65, "Cl": -0.84}, "mean_basin_volumes_Å3": {"K": 20.9, "Ra": 32.2, "Cl": 38.4}}, "ground_state": {"method": "r²SCAN+rVV10", "program": "our DFT code", "energy_above_hull_meV_per_atom": 62, "magnetic_order": "none"}, "run_times": {"this_property": ["Our DFT code, r²SCAN+rVV10 single point with Bader charges (14 atoms, 80 k-points): 66 s on 4 vCPUs (Intel Xeon)."]}}